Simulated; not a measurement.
{"material": "P-43m Cu₃TaTe₄(100) on Pnma BiCuS₂(001)", "family": "junctions of semiconductors and insulators", "design": {"substrate": "BiCuS2", "film": "Cu3TaTe4", "fit": 1}, "method": "One abrupt interface between two stoichiometric slabs in vacuum, at 0 K, with the film strained to the substrate. Indices are on the axes of each space group's standard setting. Each crystal was relaxed beforehand in r²SCAN+rVV10 in VASP. The learned potential PET-MAD ranked its faces and endings, and with D3 chose the arrangement, and but for magnetic metals and some other magnets set the film's thinning and inner displacements and each slab's far face, which DFT holds as they are. r²SCAN+rVV10 in our DFT code (PAW, 480 eV, dipole correction) relaxed up to 6 Å on each side of the interface, and the same atoms of each slab alone, for up to three pairs of endings. The values are those of the pair with the highest work of separation less the cost of its two cuts, which is the potential's less what the bare slabs gain in DFT. That pair's bare film is then compared, by its shape, with a table, made once beforehand, of the substrates that this library's calculations relaxed for the same cut of its face. Here the most like of them lies clearly above the lowest in a cell that tiles this one, of those with no more paired anions. So the film is also started from that lowest slab, strained to fit, and relaxed and run in the same way as the search's. It ends 0.16 J/m² lower, so the work of separation, the film's bare levels and the dipole are that film's. The field that carries the film's band edges to the interface in the joined cell is still fitted with the search's own film. Band edges are those of the unstrained bulk crystals in HSE06, plus any spin–orbit shift, lined up by the atoms' potentials in each slab's middle, and followed to the interface along any field there. The spin–orbit shifts of BiCuS₂ are HSE06's own, on that build. They're how far the whole zone's edges move, against the mean potential, when the coupling is turned on. The spin–orbit shifts of Cu₃TaTe₄ are from r²SCAN in VASP.", "check_against_measurements": {"summary": "The valence offsets were compared with published measurements on 103 pairs, whatever face was measured, and the conduction offsets on 40, many of them derived from measured gaps. They were 0.91 and 0.93 eV off (root mean square). Half of the valence offsets were within 0.38 eV, but 19 missed by over 1 eV, and the worst by 3.9 eV. Sorted afterwards, those with a face that is said to be made neutral by a partly filled plane, or with a warning of a field, did no better than predicting no change, and those with a gap of over 6 eV were about 1.2 eV off. The work and the dipole are unchecked. About a fifth of the library was added after this comparison: most of its magnets, ordered alloys and semimetals, every crystal of over 24 atoms, and those with Pr, Nd or a noble gas.", "properties": {"valence offset": {"bar": "missed, with a mean error in a change of 0.92 eV, against a bar of 0.35 and 1.76 for predicting no change", "least_change_taken_as_resolved": "0.95 eV"}, "conduction offset": {"bar": "missed, with a mean error in a change of 0.70 eV, against a bar of 0.35 and 1.42 for predicting no change", "least_change_taken_as_resolved": "0.95 eV"}}}, "warnings": ["Nothing tests how far the two crystals would react in time, or whether this interface could be grown. Other faces, endings or oxygen contents can give very different values."], "caution": "Some of these results are doubtful; see the notes after them.", "substrate": {"formula": "BiCuS2", "space_group": "Pnma", "lattice_lengths_A": [6.179, 3.892, 14.384], "face": "(001)", "cells_in_the_ending": 1, "outer_planes_before_relaxing": "CuS, S at 1.2 Å, Bi at 1.7 Å", "on_the_relaxed_bare_face": "each element's outermost atom lies at a depth of 0.0 Å for S, 0.7 Å for Cu and 1.7 Å for Bi", "hse06_gap_eV": 1.08, "r2scan_rvv10_gap_without_spin_orbit_coupling_eV": 0.73, "spin_orbit_coupling_included": true, "bare_ionisation_energy_eV": 6.0, "bare_electron_affinity_eV": 4.92}, "film": {"formula": "Cu3TaTe4", "space_group": "P-43m", "lattice_lengths_A": [5.907, 5.907, 5.907], "face": "(100)", "cells_in_the_ending": 2, "outer_planes_before_relaxing": "Cu, Te₄ at 1.4 Å, Cu₄Ta₂ at 3.0 Å", "on_the_relaxed_bare_face": "each element's outermost atom lies at a depth of 0.0 Å for Te, 1.5 Å for Cu and 1.7 Å for Ta", "note": "The lattice lengths are the unstrained crystal's, and the bare levels the strained film's.", "hse06_gap_eV": 1.63, "r2scan_rvv10_gap_without_spin_orbit_coupling_eV": 1.26, "spin_orbit_coupling_included": true, "bare_ionisation_energy_eV": 5.45, "bare_electron_affinity_eV": 3.82}, "fit": "2 cells of Cu₃TaTe₄(100) on 3 of BiCuS₂(001), with [010] along [100], in 72.1 Å² and 160 atoms; the film is strained by +4.6% and −1.2% in the plane and −1.0% along its normal", "values": {"valence_offset_eV": 0.96, "conduction_offset_eV": 1.51, "work_of_separation_J_per_m2": 0.35, "shortest_distance_across_A": 2.4, "interface_dipole_eV": null, "alignment": "staggered (type II), with the lower conduction edge in BiCuS₂ and the higher valence edge in Cu₃TaTe₄"}, "standard_errors": {}, "definitions": {"valence_offset_eV": "The film's valence edge less the substrate's.", "conduction_offset_eV": "The film's conduction edge less the substrate's.", "work_of_separation_J_per_m2": "The energy to part the interface into two relaxed slabs, with the film still strained.", "shortest_distance_across_A": "The shortest distance between an atom of the substrate and one of the film.", "interface_dipole_eV": "How far joining raises the film's levels against the substrate's, from where a common vacuum level puts them."}, "search": ["the learned potential PET-MAD, with D3's dispersion, relaxed 32 placings, and has a work of separation of 0.58 J/m² for this one, against its own bare slabs", "BiCuS₂ ends, before relaxing and in one cell of its face, in CuS, S at 1.2 Å, Bi at 1.7 Å", "Cu₃TaTe₄(100) is made neutral by a partly filled outer plane, and ends, before relaxing and in 2 cells of its face, in Cu, Te₄ at 1.4 Å, Cu₄Ta₂ at 3.0 Å"], "other_endings": [], "bonding": "shortest distance across 2.40 Å (Cu–S, the film's atom first); contacts within 1.17 times their covalent radii and 0.7 Å of both atoms' shortest: Cu–S 2.8 per nm² at 2.40–2.59 Å, Cu–Cu 1.4 per nm² at 2.53 Å, Te–Cu 1.4 per nm² at 2.73 Å", "structure": {"cell_A": [[0.0, 6.179, 0.0], [-11.675, 0.0, 0.0], [0.0, 0.0, 64.8]], "symbols": "S Cu S Bi Bi S Cu S S Cu S Bi Bi S Cu S S Cu S Bi Bi S Cu S S Cu S Bi Bi S Cu S S Cu S Bi Bi S Cu S S Cu S Bi Bi S Cu S S Cu S Bi Bi S Cu S S Cu S Bi Bi S Cu S S Cu S Bi Bi S Cu S S Cu S Bi Bi S Cu S S Cu S Bi Bi S Cu S S Cu S Bi Bi S Cu S Cu Te Te Te Te Cu Cu Ta Cu Cu Ta Te Te Te Te Cu Cu Te Te Te Te Cu Cu Ta Cu Cu Ta Te Te Te Te Cu Cu Te Te Te Te Cu Cu Ta Cu Cu Ta Te Te Te Te Cu Cu Te Te Te Te Cu Cu Ta Cu Cu Ta Te Te Te Te Cu", "substrate_atoms": 96, "positions_from_the_learned_potential_A": [[-4.86, 5.33, 6.75], [-4.86, 1.26, 7.45], [-6.81, 2.24, 7.93], [-6.81, 4.76, 8.45], [-4.87, 1.47, 10.43], [-4.86, 3.98, 10.91], [-6.81, 4.66, 11.97], [-6.81, 0.75, 12.08], [-6.81, 3.84, 14.1], [-6.81, 1.57, 14.21], [-4.86, 0.85, 15.26], [-4.86, 4.52, 15.8], [-6.81, 1.66, 17.58], [-6.81, 5.32, 18.11], [-4.86, 4.61, 19.16], [-4.86, 2.34, 19.27], [-4.86, 5.42, 21.29], [-4.86, 1.52, 21.41], [-6.81, 2.24, 22.46], [-6.81, 4.75, 22.99], [-4.86, 1.43, 24.77], [-4.86, 3.94, 25.3], [-6.81, 4.66, 26.35], [-6.81, 0.75, 26.47], [-6.81, 3.84, 28.48], [-6.81, 1.57, 28.6], [-4.9, 0.87, 29.66], [-4.85, 4.53, 30.15], [-6.79, 1.71, 32.07], [-6.85, 5.49, 33.09], [-4.82, 4.58, 33.38], [-4.78, 2.37, 33.63], [-0.97, 5.33, 6.75], [-0.97, 1.26, 7.45], [-2.92, 2.24, 7.93], [-2.92, 4.76, 8.45], [-0.98, 1.47, 10.43], [-0.97, 3.98, 10.91], [-2.92, 4.66, 11.97], [-2.92, 0.75, 12.08], [-2.92, 3.84, 14.1], [-2.92, 1.57, 14.21], [-0.97, 0.85, 15.26], [-0.97, 4.52, 15.8], [-2.92, 1.66, 17.58], [-2.92, 5.32, 18.11], [-0.97, 4.61, 19.16], [-0.97, 2.34, 19.27], [-0.97, 5.42, 21.29], [-0.97, 1.52, 21.41], [-2.92, 2.24, 22.46], [-2.92, 4.75, 22.99], [-0.97, 1.43, 24.77], [-0.97, 3.94, 25.3], [-2.92, 4.66, 26.35], [-2.92, 0.75, 26.47], [-2.92, 3.84, 28.48], [-2.92, 1.57, 28.6], [-0.96, 0.88, 29.63], [-0.97, 4.56, 30.15], [-2.92, 1.79, 31.85], [-2.96, 5.47, 32.49], [-1.01, 4.54, 33.05], [-1.02, 2.39, 33.55], [-8.76, 5.33, 6.75], [-8.75, 1.26, 7.45], [-10.7, 2.24, 7.93], [-10.7, 4.76, 8.45], [-8.76, 1.47, 10.43], [-8.76, 3.98, 10.91], [-10.7, 4.66, 11.97], [-10.7, 0.75, 12.08], [-10.7, 3.84, 14.1], [-10.7, 1.57, 14.21], [-8.76, 0.85, 15.26], [-8.76, 4.52, 15.8], [-10.7, 1.66, 17.58], [-10.7, 5.32, 18.11], [-8.76, 4.61, 19.16], [-8.76, 2.34, 19.27], [-8.76, 5.42, 21.29], [-8.76, 1.52, 21.41], [-10.7, 2.24, 22.46], [-10.7, 4.75, 22.99], [-8.76, 1.43, 24.77], [-8.76, 3.94, 25.3], [-10.7, 4.66, 26.35], [-10.7, 0.75, 26.47], [-10.7, 3.84, 28.48], [-10.7, 1.57, 28.6], [-8.74, 0.85, 29.66], [-8.77, 4.52, 30.16], [-10.67, 1.71, 31.99], [-10.67, 5.37, 32.58], [-8.85, 4.5, 33.68], [-8.78, 2.23, 33.79], [-2.03, 0.1, 58.05], [-3.58, 1.72, 56.98], [-0.47, 4.67, 56.98], [-9.34, 1.67, 57.01], [-6.39, 4.7, 57.0], [-4.96, 0.06, 55.48], [-2.03, 3.19, 55.47], [-2.02, 0.1, 55.44], [-10.77, 0.15, 55.48], [-7.87, 3.19, 55.48], [-7.86, 0.1, 55.51], [-0.52, 1.69, 53.95], [-3.53, 4.7, 53.96], [-6.36, 1.67, 53.97], [-9.38, 4.71, 53.98], [-2.03, 0.1, 52.55], [-7.87, 0.1, 52.55], [-3.54, 1.68, 51.14], [-0.52, 4.7, 51.14], [-9.38, 1.68, 51.14], [-6.36, 4.7, 51.14], [-4.95, 0.11, 49.63], [-2.03, 3.19, 49.63], [-2.03, 0.1, 49.63], [-10.79, 0.11, 49.63], [-7.87, 3.19, 49.63], [-7.86, 0.1, 49.63], [-0.52, 1.68, 48.12], [-3.54, 4.71, 48.12], [-6.36, 1.68, 48.12], [-9.37, 4.71, 48.12], [-2.03, 0.1, 46.7], [-7.87, 0.1, 46.7], [-3.54, 1.68, 45.29], [-0.52, 4.7, 45.29], [-9.38, 1.68, 45.29], [-6.36, 4.7, 45.29], [-4.95, 0.11, 43.78], [-2.03, 3.19, 43.78], [-2.03, 0.1, 43.78], [-10.79, 0.11, 43.78], [-7.87, 3.19, 43.78], [-7.86, 0.1, 43.78], [-0.52, 1.68, 42.27], [-3.54, 4.71, 42.28], [-6.36, 1.68, 42.27], [-9.37, 4.71, 42.28], [-2.03, 0.1, 40.86], [-7.87, 0.1, 40.86], [-3.56, 1.66, 39.44], [-0.56, 4.67, 39.47], [-9.36, 1.7, 39.47], [-6.38, 4.71, 39.43], [-4.92, 0.05, 37.91], [-2.08, 3.2, 37.93], [-2.02, 0.11, 37.93], [-10.77, 0.08, 38.04], [-7.9, 3.23, 37.93], [-7.86, 0.14, 37.94], [-0.44, 1.71, 36.6], [-3.47, 4.76, 36.34], [-6.32, 1.73, 36.51], [-9.39, 4.77, 36.39], [-7.84, 0.25, 35.05]], "relaxed_positions_A": [[-4.86, 5.33, 6.75], [-4.86, 1.26, 7.45], [-6.81, 2.24, 7.93], [-6.81, 4.76, 8.45], [-4.87, 1.47, 10.43], [-4.86, 3.98, 10.91], [-6.81, 4.66, 11.97], [-6.81, 0.75, 12.08], [-6.81, 3.84, 14.1], [-6.81, 1.57, 14.21], [-4.86, 0.85, 15.26], [-4.86, 4.52, 15.8], [-6.81, 1.66, 17.58], [-6.81, 5.32, 18.11], [-4.86, 4.61, 19.16], [-4.86, 2.34, 19.27], [-4.86, 5.42, 21.29], [-4.86, 1.52, 21.41], [-6.81, 2.24, 22.46], [-6.81, 4.75, 22.99], [-4.86, 1.43, 24.77], [-4.86, 3.94, 25.3], [-6.81, 4.66, 26.35], [-6.81, 0.75, 26.47], [-6.81, 3.84, 28.48], [-6.81, 1.57, 28.6], [-4.9, 0.86, 29.64], [-4.85, 4.54, 30.16], [-6.78, 1.72, 32.11], [-6.86, 5.48, 33.08], [-4.83, 4.6, 33.4], [-4.77, 2.38, 33.64], [-0.97, 5.33, 6.75], [-0.97, 1.26, 7.45], [-2.92, 2.24, 7.93], [-2.92, 4.76, 8.45], [-0.98, 1.47, 10.43], [-0.97, 3.98, 10.91], [-2.92, 4.66, 11.97], [-2.92, 0.75, 12.08], [-2.92, 3.84, 14.1], [-2.92, 1.57, 14.21], [-0.97, 0.85, 15.26], [-0.97, 4.52, 15.8], [-2.92, 1.66, 17.58], [-2.92, 5.32, 18.11], [-0.97, 4.61, 19.16], [-0.97, 2.34, 19.27], [-0.97, 5.42, 21.29], [-0.97, 1.52, 21.41], [-2.92, 2.24, 22.46], [-2.92, 4.75, 22.99], [-0.97, 1.43, 24.77], [-0.97, 3.94, 25.3], [-2.92, 4.66, 26.35], [-2.92, 0.75, 26.47], [-2.92, 3.84, 28.48], [-2.92, 1.57, 28.6], [-0.96, 0.88, 29.62], [-0.97, 4.57, 30.16], [-2.92, 1.8, 31.86], [-2.95, 5.46, 32.47], [-1.0, 4.56, 33.06], [-1.02, 2.39, 33.54], [-8.76, 5.33, 6.75], [-8.75, 1.26, 7.45], [-10.7, 2.24, 7.93], [-10.7, 4.76, 8.45], [-8.76, 1.47, 10.43], [-8.76, 3.98, 10.91], [-10.7, 4.66, 11.97], [-10.7, 0.75, 12.08], [-10.7, 3.84, 14.1], [-10.7, 1.57, 14.21], [-8.76, 0.85, 15.26], [-8.76, 4.52, 15.8], [-10.7, 1.66, 17.58], [-10.7, 5.32, 18.11], [-8.76, 4.61, 19.16], [-8.76, 2.34, 19.27], [-8.76, 5.42, 21.29], [-8.76, 1.52, 21.41], [-10.7, 2.24, 22.46], [-10.7, 4.75, 22.99], [-8.76, 1.43, 24.77], [-8.76, 3.94, 25.3], [-10.7, 4.66, 26.35], [-10.7, 0.75, 26.47], [-10.7, 3.84, 28.48], [-10.7, 1.57, 28.6], [-8.75, 0.85, 29.64], [-8.77, 4.54, 30.16], [-10.67, 1.71, 32.0], [-10.65, 5.37, 32.57], [-8.86, 4.52, 33.75], [-8.78, 2.24, 33.78], [-2.02, 0.1, 58.07], [-3.57, 1.72, 57.0], [-0.46, 4.67, 57.0], [-9.32, 1.67, 57.03], [-6.37, 4.7, 57.03], [-4.94, 0.06, 55.51], [-2.01, 3.19, 55.49], [-2.01, 0.1, 55.46], [-10.76, 0.15, 55.5], [-7.85, 3.19, 55.5], [-7.85, 0.1, 55.54], [-0.51, 1.69, 53.98], [-3.52, 4.7, 53.98], [-6.34, 1.67, 53.99], [-9.36, 4.71, 54.0], [-2.02, 0.1, 52.58], [-7.86, 0.1, 52.58], [-3.53, 1.68, 51.16], [-0.51, 4.7, 51.16], [-9.36, 1.68, 51.16], [-6.35, 4.7, 51.16], [-4.94, 0.1, 49.65], [-2.02, 3.19, 49.65], [-2.01, 0.1, 49.65], [-10.77, 0.1, 49.65], [-7.85, 3.19, 49.65], [-7.85, 0.1, 49.65], [-0.51, 1.68, 48.14], [-3.52, 4.71, 48.15], [-6.35, 1.68, 48.14], [-9.36, 4.71, 48.15], [-2.02, 0.1, 46.73], [-7.86, 0.1, 46.73], [-3.53, 1.68, 45.31], [-0.51, 4.7, 45.31], [-9.36, 1.68, 45.31], [-6.35, 4.7, 45.31], [-4.94, 0.1, 43.8], [-2.02, 3.19, 43.8], [-2.01, 0.1, 43.8], [-10.77, 0.1, 43.8], [-7.85, 3.19, 43.8], [-7.85, 0.1, 43.8], [-0.51, 1.68, 42.3], [-3.52, 4.71, 42.3], [-6.35, 1.68, 42.3], [-9.36, 4.71, 42.3], [-2.02, 0.1, 40.88], [-7.86, 0.1, 40.88], [-3.55, 1.65, 39.46], [-0.54, 4.68, 39.48], [-9.35, 1.69, 39.49], [-6.37, 4.7, 39.46], [-4.91, 0.04, 37.94], [-2.08, 3.21, 37.96], [-2.02, 0.1, 37.94], [-10.78, 0.1, 38.05], [-7.9, 3.22, 37.95], [-7.87, 0.12, 37.97], [-0.46, 1.7, 36.6], [-3.47, 4.76, 36.35], [-6.33, 1.71, 36.53], [-9.39, 4.75, 36.42], [-7.82, 0.22, 35.09]], "largest_force_eV_per_A": 0.028}, "notes_on_the_results": {"warnings": ["Cu₃TaTe₄'s bare levels, and so the dipole, are those of its partly filled plane, and may be far from a real surface's. So may the line-up, where the crystals hardly bond.", "Alone, the slab of Cu₃TaTe₄ has rearranged, moving an atom of Cu by 4.1 Å. Its bare levels are that slab's, and the work is measured against it.", "The joined cell is the search's own, and wasn't started again from the lower bare film, so it may not be the lowest. A lower one would have a higher work, and could have another line-up and dipole.", "The comparison with measurements had each search's own bare slabs and joined cell, so it doesn't test a work that is found this way.", "The comparison with measurements had no search of the whole zone, and took every spin–orbit shift from r²SCAN, so it doesn't test how the edges of BiCuS₂ are found here."], "why_null": "Values of interface_dipole_eV that aren't known to be sound are left out."}, "run_times": ["structure search with the learned potential PET-MAD and D3 (160 atoms): 232 s on 16 vCPUs (AMD EPYC).", "r²SCAN+rVV10 potentials and edges of a bulk crystal in our DFT code, 2 runs (8 to 16 atoms): 8 to 9 s each on 16 vCPUs (AMD EPYC).", "HSE06 band edges of a bulk crystal in our DFT code (16 atoms): 8 s on 60 vCPUs (AMD EPYC).", "HSE06 band edges of a bulk crystal in our DFT code (8 atoms): 18 s on 16 vCPUs (AMD EPYC).", "r²SCAN+rVV10 relaxation of a slab in our DFT code, 3 runs (64 to 160 atoms): 124 to 592 s each on 16 vCPUs (Intel Xeon).", "r²SCAN+rVV10 single point of a slab in our DFT code, 3 runs (64 to 160 atoms): 51 to 315 s each on 16 vCPUs (AMD EPYC, Intel Xeon).", "r²SCAN+rVV10 relaxation of the film that starts from the table's slab in our DFT code (64 atoms): 350 s on 16 vCPUs (Intel Xeon).", "r²SCAN+rVV10 single point of the film that starts from the table's slab in our DFT code (64 atoms): 59 s on 16 vCPUs (Intel Xeon).", "HSE06 band edges of BiCuS₂, at listed points and over the zone, in our DFT code (16 atoms): 25 s on 16 vCPUs (AMD EPYC).", "HSE06 band edges of BiCuS₂ over the zone, without and with spin–orbit coupling, each started from r²SCAN, in our DFT code (16 atoms): 782 s on 16 vCPUs (Intel Xeon).", "HSE06 band edges of Cu₃TaTe₄, at listed points and over the zone, in our DFT code (8 atoms): 28 s on 16 vCPUs (AMD EPYC)."]}